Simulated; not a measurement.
{"material": "Fm-3m HoS(100) on I-42d CuBS₂(110)", "family": "metals on semiconductors and insulators", "design": {"substrate": "CuBS2", "film": "HoS", "fit": 1}, "method": "One abrupt interface between two stoichiometric slabs in vacuum, at 0 K, with the film strained to the substrate. Each crystal was relaxed beforehand in r²SCAN+rVV10 in VASP. The learned potential PET-MAD ranked its faces and endings, and with D3 chose the arrangement, and but for a ferromagnet set the film's thinning and inner displacements and each slab's far face, which DFT holds as they are. r²SCAN+rVV10 in our DFT code (PAW, 480 eV, dipole correction) relaxed up to 6 Å on each side of the interface, and the same atoms of each slab alone, for up to three pairs of endings. The values are those of the pair with the highest work of separation less what its two cuts cost in the potential. Band edges are those of the unstrained bulk crystals in HSE06, plus any spin–orbit shift from r²SCAN in VASP, lined up by the atoms' potentials in each slab's middle, and followed to the interface along any field there.", "check_against_measurements": {"summary": "The barriers were compared with published measurements on 249 pairs, whatever face was measured and with a pair's two barriers related by its measured gap, and were 0.45 eV off for electrons and 0.53 for holes (root mean square), with the largest misses on wide gaps. Their differences between two substrates under one metal beat predicting none, though for electrons only narrowly without the gaps of over 5 eV, but those between two metals on one substrate didn't: they were 0.44 eV off against 0.38, though 70% of those measured at 0.2 eV or more had the right sign. The works were compared with those of 62 pairs, mostly from liquid drops on ceramics or glass and then raised by 28% (the median by which the solid metals' calculated surface energies exceed their liquids' measured surface tensions), and were 0.76 J/m² too high on average, most of all on nitrides, SiC and diamond, and their differences were worse than predicting none (1.04 against 0.54 J/m²). The dipole is unchecked. Where two metals' barriers were calculated to differ by 0.65 eV or more, the measured difference was typically a third of that, so a ranking of metals is the calculation's, and may not hold in real contacts. The 25 electron barriers that were calculated at 0.6 eV or less, with 1.5 eV or more for holes, were 0.5 eV too low on average. About a fifth of the library was added after this comparison: most of its magnets, ordered alloys and semimetals, every crystal of over 24 atoms, and those with Pr, Nd or a noble gas. Eleven electron barriers with those metals, seven of them Cr's, were then 0.77 eV off, or 0.43 without Cr on BN, which was 2.2 eV too low. Three more were stopped unfinished.", "properties": {"electron barrier": {"bar": "missed, with an error in a change of substrate of 0.63 eV, against a bar of 0.40 and 1.31 for predicting no change", "least_change_taken_as_resolved": "0.65 eV"}, "hole barrier": {"bar": "missed, with an error in a change of substrate of 0.80 eV, against a bar of 0.40 and 1.71 for predicting no change", "least_change_taken_as_resolved": "0.8 eV"}}, "failed": {"a barrier's change between two metals on one substrate": "an error of 0.44 eV, against a bar of 0.40 and 0.38 for predicting no change", "work of separation": "an error in a change of 1.04 J/m², against a bar of 0.45 and 0.54 for predicting no change"}}, "warnings": ["The 4f electrons of Ho are held in the core, as for a trivalent atom.", "Nothing tests whether the two crystals would react, or whether this interface could be grown. Other faces, endings or oxygen contents can give very different values."], "caution": "Some of these results are doubtful; see the notes after them.", "substrate": {"formula": "CuBS2", "space_group": "I-42d", "lattice_lengths_A": [4.974, 4.974, 9.012], "face": "(110)", "cells_in_the_ending": 1, "outer_planes_before_relaxing": "CuBS, S at 0.4 Å, CuBS at 1.9 Å, S at 2.1 Å", "hse06_gap_eV": 2.74, "spin_orbit_coupling_included": true, "bare_ionisation_energy_eV": 6.03, "bare_electron_affinity_eV": 3.29}, "film": {"formula": "HoS", "space_group": "Fm-3m", "lattice_lengths_A": [5.457, 5.457, 5.457], "face": "(100)", "cells_in_the_ending": 1, "outer_planes_before_relaxing": "HoS, HoS at 2.7 Å", "bare_work_function_eV": 2.34}, "fit": "8 cells of HoS(100) on 4 of CuBS₂(110), with [001] along [1-11], in 126.8 Å² and 256 atoms; the film is strained by +4.8% and +1.6% in the plane and −0.7% along its normal", "values": {"electron_barrier_eV": 1.11, "hole_barrier_eV": 1.62, "work_of_separation_J_per_m2": 0.97, "shortest_distance_across_A": 2.59, "interface_dipole_eV": -2.06}, "standard_errors": {}, "definitions": {"electron_barrier_eV": "The substrate's conduction edge less the Fermi level.", "hole_barrier_eV": "The Fermi level less the substrate's valence edge.", "work_of_separation_J_per_m2": "The energy to part the interface into two relaxed slabs, with the film still strained.", "shortest_distance_across_A": "The shortest distance between an atom of the substrate and one of the film.", "interface_dipole_eV": "How far joining raises the film's levels against the substrate's, from where a common vacuum level puts them."}, "search": ["the learned potential PET-MAD, with D3's dispersion, relaxed 32 placings, and has a work of separation of 0.93 J/m² for this one", "CuBS₂ ends, before relaxing and in one cell of its face, in CuBS, S at 0.4 Å, CuBS at 1.9 Å, S at 2.1 Å", "HoS ends, before relaxing and in one cell of its face, in HoS, HoS at 2.7 Å", "the potential has no spin, and was given Y in place of Ho"], "other_endings": [], "bonding": "shortest distance across 2.59 Å (Ho–S, the film's atom first); contacts within 1.17 times their covalent radii and 0.7 Å of both atoms' shortest: Ho–S 10.3 per nm² at 2.59–3.23 Å, Ho–B 4.7 per nm² at 2.62–3.05 Å, Ho–Cu 3.2 per nm² at 2.88–3.24 Å", "structure": {"cell_A": [[5.716, 0.0, 0.0], [0.166, 22.181, 0.0], [0.0, 0.0, 46.08]], "symbols": "S Cu B S S Cu B S S Cu B S S Cu B S S Cu B S S Cu B S S Cu B S S Cu B S S Cu B S S Cu B S S Cu B S S Cu B S S Cu B S S Cu B S S Cu B S S Cu B S S Cu B S S Cu B S S Cu B S S Cu B S S Cu B S S Cu B S S Cu B S S Cu B S S Cu B S S Cu B S S Cu B S S Cu B S S Cu B S S Cu B S S Cu B S S Cu B S S Cu B S S Cu B S S Cu B S S Cu B S S Cu B S S Cu B S S Cu B S S Cu B S S Cu B S S Cu B S S Cu B S S Cu B S Ho S Ho S Ho S Ho S Ho S Ho S Ho S Ho S Ho S Ho S Ho S Ho S Ho S Ho S Ho S Ho S Ho S Ho S Ho S Ho S Ho S Ho S Ho S Ho S Ho S Ho S Ho S Ho S Ho S Ho S Ho S Ho S Ho S Ho S Ho S Ho S Ho S Ho S Ho S Ho S", "substrate_atoms": 176, "positions_from_the_learned_potential_A": [[1.77, 0.6, 7.05], [2.41, 2.56, 7.84], [0.58, 22.09, 7.98], [4.42, 3.59, 7.68], [4.9, 0.78, 9.08], [2.65, 0.03, 9.08], [5.05, 2.72, 9.28], [1.16, 3.33, 9.5], [4.03, 3.3, 10.85], [0.17, 22.16, 11.05], [2.17, 2.78, 11.05], [2.09, 0.84, 11.2], [1.39, 3.61, 12.61], [5.02, 2.77, 12.8], [2.86, -0.0, 12.8], [4.71, 0.55, 12.98], [1.86, 0.55, 14.37], [2.16, 2.77, 14.56], [0.0, 0.0, 14.56], [4.25, 3.61, 14.74], [4.94, 0.84, 16.13], [2.86, 0.0, 16.32], [5.02, 2.77, 16.32], [1.16, 3.32, 16.5], [4.02, 3.32, 17.89], [0.0, 0.0, 18.07], [2.16, 2.77, 18.07], [2.08, 0.84, 18.26], [1.39, 3.61, 19.65], [5.02, 2.77, 19.83], [2.86, -0.0, 19.83], [4.71, 0.55, 20.02], [1.84, 0.54, 21.42], [2.19, 2.77, 21.59], [5.87, 22.18, 21.57], [4.26, 3.61, 21.78], [4.95, 0.86, 23.15], [1.45, 5.82, 23.46], [5.1, 2.8, 23.32], [1.19, 3.45, 23.55], [4.06, 3.2, 24.94], [0.35, 21.98, 24.85], [2.35, 2.44, 24.55], [2.0, 0.92, 25.49], [0.38, 6.14, 7.05], [1.02, 8.1, 7.84], [4.75, 5.46, 7.98], [3.03, 9.14, 7.68], [3.51, 6.33, 9.08], [1.27, 5.57, 9.08], [3.66, 8.27, 9.28], [5.49, 8.87, 9.5], [2.64, 8.84, 10.85], [4.33, 5.52, 11.05], [0.78, 8.32, 11.05], [0.7, 6.39, 11.2], [5.72, 9.16, 12.61], [3.63, 8.32, 12.8], [1.47, 5.55, 12.8], [3.33, 6.09, 12.98], [0.47, 6.09, 14.37], [0.78, 8.32, 14.56], [4.33, 5.55, 14.56], [2.86, 9.16, 14.74], [3.56, 6.39, 16.13], [1.47, 5.55, 16.32], [3.63, 8.32, 16.32], [5.49, 8.86, 16.5], [2.63, 8.86, 17.89], [4.33, 5.55, 18.07], [0.78, 8.32, 18.07], [0.7, 6.39, 18.26], [5.72, 9.16, 19.65], [3.63, 8.32, 19.83], [1.47, 5.55, 19.83], [3.33, 6.09, 20.02], [0.46, 6.08, 21.41], [0.83, 8.3, 21.54], [4.33, 5.54, 21.55], [2.89, 9.16, 21.76], [3.59, 6.4, 23.12], [0.09, 11.19, 23.37], [3.72, 8.32, 23.29], [5.52, 8.96, 23.48], [2.68, 8.72, 24.91], [4.48, 5.38, 24.87], [0.96, 7.98, 24.5], [0.6, 6.48, 25.46], [4.71, 11.69, 7.05], [5.35, 13.65, 7.84], [3.36, 11.0, 7.98], [1.64, 14.68, 7.68], [2.12, 11.87, 9.08], [5.59, 11.12, 9.08], [2.27, 13.81, 9.28], [4.1, 14.42, 9.5], [1.25, 14.39, 10.85], [2.94, 11.07, 11.05], [5.11, 13.87, 11.05], [5.03, 11.93, 11.2], [4.33, 14.7, 12.61], [2.25, 13.86, 12.8], [0.08, 11.09, 12.8], [1.94, 11.64, 12.98], [4.8, 11.64, 14.37], [5.11, 13.86, 14.56], [2.94, 11.09, 14.56], [1.47, 14.7, 14.74], [2.17, 11.93, 16.13], [0.08, 11.09, 16.32], [2.25, 13.86, 16.32], [4.1, 14.41, 16.5], [1.24, 14.41, 17.89], [2.94, 11.09, 18.07], [5.11, 13.86, 18.07], [5.03, 11.93, 18.26], [4.33, 14.7, 19.65], [2.25, 13.86, 19.83], [0.08, 11.09, 19.83], [1.94, 11.64, 20.02], [4.79, 11.65, 21.4], [5.14, 13.88, 21.61], [2.96, 11.09, 21.55], [1.51, 14.69, 21.82], [2.2, 11.91, 23.13], [4.32, 16.63, 23.38], [2.34, 13.82, 23.37], [4.17, 14.4, 23.64], [1.32, 14.26, 24.97], [3.14, 10.92, 24.89], [5.13, 13.82, 25.24], [5.1, 11.87, 25.41], [3.32, 17.23, 7.05], [3.97, 19.2, 7.84], [1.97, 16.55, 7.98], [0.26, 20.23, 7.68], [0.73, 17.42, 9.08], [4.21, 16.67, 9.08], [0.89, 19.36, 9.28], [2.71, 19.96, 9.5], [5.58, 19.93, 10.85], [1.56, 16.61, 11.05], [3.72, 19.41, 11.05], [3.64, 17.48, 11.2], [2.94, 20.25, 12.61], [0.86, 19.41, 12.8], [4.41, 16.64, 12.8], [0.55, 17.18, 12.98], [3.41, 17.18, 14.37], [3.72, 19.41, 14.56], [1.55, 16.64, 14.56], [5.8, 20.25, 14.74], [0.78, 17.48, 16.13], [4.41, 16.64, 16.32], [0.86, 19.41, 16.32], [2.72, 19.96, 16.5], [5.57, 19.96, 17.89], [1.55, 16.64, 18.07], [3.72, 19.41, 18.07], [3.64, 17.48, 18.26], [2.94, 20.25, 19.65], [0.86, 19.41, 19.83], [4.41, 16.64, 19.83], [0.55, 17.18, 20.02], [3.39, 17.2, 21.42], [3.69, 19.42, 21.62], [1.54, 16.64, 21.58], [5.78, 20.25, 21.83], [0.69, 17.5, 23.14], [2.8, 0.17, 23.47], [0.88, 19.44, 23.38], [2.71, 20.02, 23.63], [5.56, 19.82, 25.12], [1.66, 16.42, 24.79], [3.57, 19.38, 25.27], [3.5, 17.44, 25.37], [4.11, 4.58, 38.74], [1.25, 4.58, 39.03], [1.26, 4.58, 36.19], [4.12, 4.58, 36.13], [4.11, 4.57, 33.42], [1.26, 4.57, 33.42], [1.29, 4.56, 30.69], [4.15, 4.56, 30.63], [4.2, 4.48, 27.91], [1.34, 4.48, 27.92], [4.15, 10.12, 38.74], [1.3, 10.12, 39.03], [1.3, 10.12, 36.19], [4.16, 10.12, 36.13], [4.16, 10.12, 33.42], [1.3, 10.12, 33.42], [1.22, 10.12, 30.69], [4.08, 10.13, 30.55], [4.03, 10.22, 27.69], [1.17, 10.14, 27.92], [1.27, 7.35, 38.74], [4.13, 7.35, 39.03], [4.14, 7.35, 36.19], [1.28, 7.35, 36.13], [1.28, 7.35, 33.42], [4.14, 7.35, 33.42], [4.12, 7.33, 30.7], [1.26, 7.35, 30.66], [1.3, 7.31, 27.97], [4.11, 7.35, 27.97], [4.2, 15.67, 38.74], [1.34, 15.67, 39.03], [1.34, 15.67, 36.19], [4.2, 15.67, 36.13], [4.2, 15.66, 33.42], [1.34, 15.66, 33.42], [1.32, 15.67, 30.7], [4.18, 15.67, 30.54], [4.19, 15.66, 27.4], [1.29, 15.78, 27.96], [1.32, 12.89, 38.74], [4.17, 12.89, 39.03], [4.18, 12.89, 36.19], [1.32, 12.89, 36.13], [1.32, 12.89, 33.42], [4.18, 12.89, 33.42], [4.07, 12.9, 30.75], [1.18, 12.91, 30.54], [0.89, 13.0, 27.43], [3.8, 12.97, 28.11], [4.24, 21.21, 38.74], [1.38, 21.21, 39.03], [1.38, 21.21, 36.19], [4.24, 21.21, 36.13], [4.24, 21.21, 33.42], [1.38, 21.21, 33.42], [1.43, 21.19, 30.74], [4.29, 21.2, 30.56], [4.26, 21.08, 27.4], [1.47, 21.15, 28.03], [1.36, 18.44, 38.74], [4.22, 18.44, 39.03], [4.22, 18.44, 36.19], [1.36, 18.44, 36.13], [1.36, 18.44, 33.42], [4.22, 18.44, 33.42], [4.28, 18.44, 30.75], [1.44, 18.43, 30.57], [1.71, 18.54, 27.27], [4.48, 18.44, 28.13], [1.23, 1.8, 38.74], [4.09, 1.8, 39.03], [4.09, 1.8, 36.19], [1.24, 1.8, 36.13], [1.24, 1.8, 33.42], [4.09, 1.8, 33.42], [4.16, 1.8, 30.72], [1.3, 1.78, 30.69], [1.33, 1.75, 28.01], [4.23, 1.69, 28.01]], "relaxed_positions_A": [[1.77, 0.6, 7.05], [2.41, 2.56, 7.84], [0.58, 22.09, 7.98], [4.42, 3.59, 7.68], [4.9, 0.78, 9.08], [2.65, 0.03, 9.08], [5.05, 2.72, 9.28], [1.16, 3.33, 9.5], [4.03, 3.3, 10.85], [0.17, 22.16, 11.05], [2.17, 2.78, 11.05], [2.09, 0.84, 11.2], [1.39, 3.61, 12.61], [5.02, 2.77, 12.8], [2.86, 0.0, 12.8], [4.71, 0.55, 12.98], [1.86, 0.55, 14.37], [2.16, 2.77, 14.56], [0.0, 0.0, 14.56], [4.25, 3.61, 14.74], [4.94, 0.84, 16.13], [2.86, 0.0, 16.32], [5.02, 2.77, 16.32], [1.16, 3.32, 16.5], [4.02, 3.32, 17.89], [0.0, 0.0, 18.07], [2.16, 2.77, 18.07], [2.08, 0.84, 18.26], [1.39, 3.61, 19.65], [5.02, 2.77, 19.83], [2.86, 0.0, 19.83], [4.71, 0.55, 20.02], [1.86, 0.56, 21.4], [2.21, 2.79, 21.61], [5.89, 22.18, 21.59], [4.32, 3.6, 21.82], [4.98, 0.82, 23.19], [1.49, 5.47, 23.34], [5.16, 2.78, 23.4], [1.29, 3.26, 23.63], [4.13, 3.26, 25.0], [0.49, 22.03, 24.93], [2.34, 2.62, 25.2], [2.35, 0.69, 25.35], [0.38, 6.14, 7.05], [1.02, 8.1, 7.84], [4.75, 5.46, 7.98], [3.03, 9.14, 7.68], [3.51, 6.33, 9.08], [1.27, 5.57, 9.08], [3.66, 8.27, 9.28], [5.49, 8.87, 9.5], [2.64, 8.84, 10.85], [4.33, 5.52, 11.05], [0.78, 8.32, 11.05], [0.7, 6.39, 11.2], [5.72, 9.16, 12.61], [3.63, 8.32, 12.8], [1.47, 5.55, 12.8], [3.33, 6.09, 12.98], [0.47, 6.09, 14.37], [0.78, 8.32, 14.56], [4.33, 5.55, 14.56], [2.86, 9.16, 14.74], [3.56, 6.39, 16.13], [1.47, 5.55, 16.32], [3.63, 8.32, 16.32], [5.49, 8.86, 16.5], [2.63, 8.86, 17.89], [4.33, 5.55, 18.07], [0.78, 8.32, 18.07], [0.7, 6.39, 18.26], [5.72, 9.16, 19.65], [3.63, 8.32, 19.83], [1.47, 5.55, 19.83], [3.33, 6.09, 20.02], [0.48, 6.1, 21.42], [0.74, 8.32, 21.61], [4.34, 5.54, 21.59], [2.84, 9.14, 21.79], [3.54, 6.4, 23.15], [0.07, 11.14, 23.34], [3.64, 8.35, 23.38], [5.46, 8.92, 23.54], [2.58, 8.85, 25.0], [4.59, 5.42, 24.84], [0.68, 8.31, 25.07], [0.75, 6.44, 25.23], [4.71, 11.69, 7.05], [5.35, 13.65, 7.84], [3.36, 11.0, 7.98], [1.64, 14.68, 7.68], [2.12, 11.87, 9.08], [5.59, 11.12, 9.08], [2.27, 13.81, 9.28], [4.1, 14.42, 9.5], [1.25, 14.39, 10.85], [2.94, 11.07, 11.05], [5.11, 13.87, 11.05], [5.03, 11.93, 11.2], [4.33, 14.7, 12.61], [2.25, 13.86, 12.8], [0.08, 11.09, 12.8], [1.94, 11.64, 12.98], [4.8, 11.64, 14.37], [5.11, 13.86, 14.56], [2.94, 11.09, 14.56], [1.47, 14.7, 14.74], [2.17, 11.93, 16.13], [0.08, 11.09, 16.32], [2.25, 13.86, 16.32], [4.1, 14.41, 16.5], [1.24, 14.41, 17.89], [2.94, 11.09, 18.07], [5.11, 13.86, 18.07], [5.03, 11.93, 18.26], [4.33, 14.7, 19.65], [2.25, 13.86, 19.83], [0.08, 11.09, 19.83], [1.94, 11.64, 20.02], [4.79, 11.64, 21.39], [5.12, 13.87, 21.61], [2.95, 11.06, 21.57], [1.5, 14.69, 21.8], [2.19, 11.91, 23.13], [4.32, 16.62, 23.36], [2.34, 13.83, 23.35], [4.17, 14.4, 23.59], [1.32, 14.29, 24.93], [3.24, 10.99, 24.87], [5.16, 13.88, 25.2], [5.17, 11.92, 25.36], [3.32, 17.23, 7.05], [3.97, 19.2, 7.84], [1.97, 16.55, 7.98], [0.26, 20.23, 7.68], [0.73, 17.42, 9.08], [4.21, 16.67, 9.08], [0.89, 19.36, 9.28], [2.71, 19.96, 9.5], [5.58, 19.93, 10.85], [1.56, 16.61, 11.05], [3.72, 19.41, 11.05], [3.64, 17.48, 11.2], [2.94, 20.25, 12.61], [0.86, 19.41, 12.8], [4.41, 16.64, 12.8], [0.55, 17.18, 12.98], [3.41, 17.18, 14.37], [3.72, 19.41, 14.56], [1.55, 16.64, 14.56], [5.8, 20.25, 14.74], [0.78, 17.48, 16.13], [4.41, 16.64, 16.32], [0.86, 19.41, 16.32], [2.72, 19.96, 16.5], [5.57, 19.96, 17.89], [1.55, 16.64, 18.07], [3.72, 19.41, 18.07], [3.64, 17.48, 18.26], [2.94, 20.25, 19.65], [0.86, 19.41, 19.83], [4.41, 16.64, 19.83], [0.55, 17.18, 20.02], [3.39, 17.19, 21.4], [3.72, 19.41, 21.59], [1.54, 16.62, 21.58], [5.81, 20.25, 21.81], [0.69, 17.48, 23.14], [2.88, -0.06, 23.28], [0.9, 19.41, 23.36], [2.74, 19.9, 23.56], [5.59, 19.82, 25.08], [1.7, 16.46, 24.8], [3.61, 19.35, 25.22], [3.57, 17.42, 25.35], [4.1, 4.66, 38.57], [1.24, 4.66, 38.85], [1.24, 4.65, 36.01], [4.1, 4.66, 35.96], [4.1, 4.65, 33.25], [1.24, 4.65, 33.25], [1.22, 4.63, 30.56], [4.08, 4.64, 30.44], [4.04, 4.49, 27.63], [1.19, 4.63, 27.92], [4.14, 10.2, 38.57], [1.28, 10.2, 38.85], [1.28, 10.2, 36.01], [4.14, 10.2, 35.96], [4.14, 10.2, 33.25], [1.28, 10.2, 33.25], [1.27, 10.22, 30.56], [4.12, 10.19, 30.42], [4.24, 10.17, 27.44], [1.33, 10.31, 27.89], [1.26, 7.43, 38.57], [4.12, 7.43, 38.85], [4.12, 7.43, 36.01], [1.26, 7.43, 35.96], [1.26, 7.43, 33.25], [4.12, 7.43, 33.25], [4.09, 7.4, 30.55], [1.24, 7.43, 30.45], [1.22, 7.55, 27.52], [4.08, 7.36, 27.86], [4.18, 15.75, 38.57], [1.32, 15.75, 38.85], [1.33, 15.75, 36.01], [4.18, 15.75, 35.96], [4.18, 15.74, 33.25], [1.33, 15.74, 33.25], [1.3, 15.76, 30.56], [4.17, 15.75, 30.43], [4.24, 15.72, 27.44], [1.34, 15.86, 27.85], [1.3, 12.97, 38.57], [4.16, 12.97, 38.85], [4.16, 12.97, 36.01], [1.31, 12.97, 35.96], [1.3, 12.97, 33.25], [4.16, 12.97, 33.25], [4.08, 12.97, 30.58], [1.2, 12.99, 30.44], [0.95, 13.05, 27.42], [3.85, 12.99, 27.98], [4.22, 21.29, 38.57], [1.36, 21.29, 38.85], [1.37, 21.29, 36.01], [4.23, 21.29, 35.96], [4.22, 21.29, 33.25], [1.37, 21.29, 33.25], [1.41, 21.27, 30.58], [4.27, 21.29, 30.46], [4.15, 21.22, 27.25], [1.38, 21.23, 27.93], [1.34, 18.52, 38.57], [4.2, 18.52, 38.85], [4.2, 18.52, 36.01], [1.35, 18.52, 35.96], [1.35, 18.52, 33.25], [4.2, 18.52, 33.25], [4.25, 18.52, 30.61], [1.42, 18.51, 30.47], [1.73, 18.64, 27.2], [4.47, 18.55, 28.03], [1.22, 1.88, 38.57], [4.08, 1.88, 38.85], [4.08, 1.88, 36.01], [1.22, 1.88, 35.96], [1.22, 1.88, 33.25], [4.08, 1.88, 33.25], [4.12, 1.87, 30.58], [1.26, 1.86, 30.46], [1.33, 1.87, 27.51], [4.2, 1.77, 27.94]], "largest_force_eV_per_A": 0.037}, "notes_on_the_results": {"known_limit": "Against measurements of liquid metals on crystals with a gap, this method's works of separation did worse than predicting no change. They are those of ideal, clean faces, and can be many times the measured ones, above all on diamond, SiC and nitrides. Where our DFT code holds a lanthanide's 4f shell in the core, it uses pslibrary's PAW files with an added f projector. That projector was set by agreement with VASP, so a repeat in VASP isn't wholly independent. Our DFT code often warns that a k-mesh, which is shifted off Γ, lacks the crystal's symmetry. For 107 bulk crystals with that warning, the HSE06 gaps were within 0.1 eV of VASP's. Its effect on the slabs is untested. "}, "run_times": ["structure search with the learned potential PET-MAD and D3 (256 atoms): 450 s on 16 vCPUs (AMD EPYC).", "r²SCAN+rVV10 potentials and edges of a bulk crystal in our DFT code (8 atoms): 5 s on 16 vCPUs (AMD EPYC).", "HSE06 band edges of a bulk crystal in our DFT code (8 atoms): 9 s on 16 vCPUs (AMD EPYC).", "r²SCAN+rVV10 relaxation of a slab in our DFT code (256 atoms): 1,523 s on 60 vCPUs (AMD EPYC).", "r²SCAN+rVV10 single point of a slab in our DFT code (256 atoms): 480 s on 60 vCPUs (AMD EPYC).", "r²SCAN+rVV10 relaxation of a slab in our DFT code, 2 runs (80 to 176 atoms): 120 to 230 s each on 16 vCPUs (AMD EPYC).", "r²SCAN+rVV10 single point of a slab in our DFT code, 2 runs (80 to 176 atoms): 111 to 183 s each on 16 vCPUs (AMD EPYC, Intel Xeon).", "r²SCAN+rVV10 relaxation of a slab in our DFT code, with no result as it stopped with an error, 2 runs: 1,103 to 2,060 s each on 16 vCPUs (AMD EPYC)."]}